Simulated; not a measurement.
{"property": "energy of slip along a plane", "host": "Ti", "host_structure": "hcp", "slip": "slip by 1/3[1 -1 0 0] on (0 0 0 1)", "series": ["The slip by 1/3[1 -1 0 0] on (0 0 0 1) in hcp crystals", "Slip in hcp Ti"], "definition": "It's the generalised stacking-fault energy: the excess over the perfect crystal, for each unit of area, as the crystal above a plane slips on that below. Its highest value is the unstable fault energy, and isn't a dislocation's Peierls barrier. On the straight path the atoms and the cell relax only along the normal. No atom relaxes along the vector, and the plane keeps its smallest cell, so a lower route may exist.", "method": "r²SCAN, with plane waves and PAW, in a leaning periodic cell of 10 atoms with no vacuum, and one slip plane in its 23 Å. The learned potential PET-MAD mapped 77 shifts, up to 0.6 Å to either side of the straight path. It found no route over 4% lower, and r²SCAN's top fell by under 2% when it was shaken and freed sideways. The plane waves faded out smoothly about a cutoff of 360 eV, with Gaussian smearing of 0.2 eV, and energies are taken to zero width. It was relaxed on 16×16×2 k-points, and its energy is on 29×29×4. The DFT code's search for lower electronic states ran on each final structure, and included magnetic ones. PBEsol, RPBE and LDA repeated the highest points and the end as single points on r²SCAN's structures, at 330, 330 and 330 eV. The structures were scaled by 0.989 for PBEsol, 1.011 for RPBE and 0.976 for LDA, which brings the pure host to that functional's own volume. There is no spin–orbit coupling, and no vibration or temperature. Neighbours are listed out to 3.51 Å, or to 1.22 times the nearest one's distance if that is more.", "known_errors": "The energy of slip hasn't been checked against measurements. Cells half as long again moved six curves' tops by 0.3% on average. A search on a wider grid, with about four times the points, found no lower unbroken path for any of 20 curves drawn at random.", "doubts": ["Some of these results are doubtful; see the notes after them."], "geometry_r2SCAN": {"vector_in_the_printed_cells_ang": [0.0, 1.695, 0.0], "its_length_ang": 1.695, "gap_between_the_atomic_planes_ang": 2.319}, "straight_path": {"highest_energy_mJ_per_m2": {"r2SCAN": 462, "PBEsol": 408, "RPBE": 393, "LDA": 397}, "agreement": "The methods agree on the sign. They span 69, or 17% of their mean size.", "its_share_of_the_vector": 0.74, "steepest_slope_r2SCAN_GPa": 6.68, "curve_r2SCAN": {"share_of_the_vector": [0.1, 0.2, 0.3, 0.4, 0.5, 0.6, 0.7, 0.74, 0.8, 0.9, 1.0], "energy_mJ_per_m2": [29.0, 108, 215, 314, 368, 397, 436, 462, 423, 365, 343], "restoring_stress_GPa": [3.14, 5.3, 6.08, 4.63, 2.09, 1.81, 1.41, -2.75, -3.26, -2.28, 0.0], "expansion_along_the_normal_ang": [0.0, 0.01, 0.03, 0.05, 0.09, 0.11, 0.12, 0.08, 0.08, 0.08, 0.08], "largest_moment_muB": [0.0, 0.0, 0.0, 0.27, 0.51, 0.56, 0.5, 0.0, 0.0, 0.0, 0.0], "shortest_distance_across_the_plane_ang": ["Ti–Ti 2.83", "Ti–Ti 2.81", "Ti–Ti 2.82", "Ti–Ti 2.83", "Ti–Ti 2.84", "Ti–Ti 2.85", "Ti–Ti 2.86", "Ti–Ti 2.84", "Ti–Ti 2.84", "Ti–Ti 2.85", "Ti–Ti 2.89"]}, "at_the_highest_point_r2SCAN": {"on_the_coarser_mesh_mJ_per_m2": 464, "nearest_inequivalent_atoms": [{"element": "Ti", "height_ang": -3.51, "neighbours_ang": "3 Ti at 2.865, 3 Ti at 2.886, 6 Ti at 2.936"}, {"element": "Ti", "height_ang": -1.2, "neighbours_ang": "2 Ti at 2.842, 3 Ti at 2.865, 6 Ti at 2.936, 1 Ti at 3.212"}], "cell_ang": [[2.936, 0.0, 0.0], [1.468, 2.543, 0.0], [0.0, 1.254, 23.278]], "atoms_ang": ["Ti 1.468 0.848 1.111", "Ti 2.936 1.695 3.425", "Ti 1.468 0.848 5.760", "Ti 2.936 1.695 8.070", "Ti 1.468 2.102 10.469", "Ti 2.936 2.949 12.778", "Ti 1.468 2.102 15.113", "Ti 2.936 2.949 17.428", "Ti 1.468 2.102 19.748", "Ti 2.936 2.949 22.068"]}}, "energy_at_the_straight_path's_end_mJ_per_m2": {"r2SCAN": 343, "PBEsol": 324, "RPBE": 295, "LDA": 334}, "perfect_crystal_r2SCAN": {"space_group": "P6_3/mmc (194)", "unstrained_cell_to_which_the_indices_refer": {"a_ang": 2.936, "b_ang": 2.936, "c_ang": 4.639, "alpha": 90.0, "beta": 90.0, "gamma": 120.0}, "bulk_modulus_at_fixed_shape_and_sites_GPa": 117, "atoms": [{"element": "Ti", "neighbours_ang": "6 Ti at 2.873, 6 Ti at 2.936"}]}, "notes_on_the_results": {"doubts": ["r²SCAN gave atoms moments of up to 0.56 μB, though the host isn't a magnet. It tends to overstate metals' magnetism."]}, "run_times": ["r²SCAN relaxation of the perfect crystal, in the DFT code (2 atoms): 17 s on 8 vCPUs (AMD EPYC).", "a search of paths of slip on the learned potential PET-MAD (6 atoms): 24 s on 16 vCPUs (Intel Xeon).", "r²SCAN single points of the perfect crystal, in the DFT code (10 atoms): 92 s on 8 vCPUs (Intel Xeon).", "r²SCAN relaxations and single points along a slip, in the DFT code, 3 runs (10 atoms): 423 to 1,953 s each on 16 vCPUs (AMD EPYC, Intel Xeon).", "PBEsol search for the perfect crystal's volume, in the DFT code (2 atoms): 5 s on 8 vCPUs (AMD EPYC).", "PBEsol single points on r²SCAN's structures, in the DFT code (10 atoms): 94 s on 16 vCPUs (AMD EPYC).", "RPBE search for the perfect crystal's volume, in the DFT code (2 atoms): 7 s on 8 vCPUs (AMD EPYC).", "RPBE single points on r²SCAN's structures, in the DFT code (10 atoms): 109 s on 16 vCPUs (AMD EPYC).", "LDA search for the perfect crystal's volume, in the DFT code (2 atoms): 5 s on 8 vCPUs (AMD EPYC).", "LDA single points on r²SCAN's structures, in the DFT code (10 atoms): 107 s on 16 vCPUs (AMD EPYC)."]}